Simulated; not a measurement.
{"formula": "MgIrGa4", "space_group": "Pmma", "property": "orbital make-up of the electronic states", "method": {"name": "r²SCAN, with Löwdin's projections of the states", "program": "our DFT code", "known_error": "In our tests on 61 crystals, our DFT code and VASP agreed within 0.05 eV on a centre and 1 point on a share nine times in ten, but another choice of orbitals often changes a share by 10 to 60% of itself, and typically moves a centre by 0.1 eV, or by 0.3 for an early metal's d and 0.7 for a metal's p."}, "notes": ["Our DFT code projects the states on free atoms' orbitals, made orthogonal by Löwdin's method, and our own script averages over energy, so counts and shares are approximate.", "A shell's centre is the mean energy of the middle 80% of its filled states, over all its element's atoms, and its marks are the means around their 10% and 90% points. Its count includes its share of the bonds, so a formally empty shell has one too.", "Energies are from the Fermi level, and states are counted down to −12 eV, or −17 for Ga 4s and Ga 4p. A shell may have gaps between its marks, so its centre is a mean and needn't be a level. Weight in a distant band can pull a mark far out, and the centre too.", "Densities of states are of both spins, and are converged to about 5%, except beside narrow peaks and in dips. Those at the Fermi level are averaged over about 0.1 eV, so beside a steep edge they take in its tail.", "The rest of the states lies in shells that aren't named, such as most elements' outer s, or in no orbital, as between the atoms. Most metals' empty p shells aren't projected on, so their neighbours' counts and shares take in part of that weight.", "These states are calculated without spin–orbit coupling, which would split Ir 5d."], "structure": {"cell": {"a": 8.049, "b": 3.847, "c": 6.634}, "sites": [["Mg", "2e", 0.25, 0, 0.4057], ["Ir", "2e", 0.25, 0, 0.8031], ["Ga", "2a", 0, 0, 0], ["Ga", "2f", 0.25, 0.5, 0.0801], ["Ga", "4j", 0.0571, 0.5, 0.6814]], "relaxed_in": "r²SCAN", "starting_structure": "a guess, made by putting other elements into a known structure and scaling its cell"}, "values": {"filled_shells": {"Ir 5d": {"electrons_per_atom": 8.1, "centre_eV": -3.53, "lower_mark_eV": -5.7, "upper_mark_eV": -1.5}, "Ga 4s": {"electrons_per_atom": 1.1, "centre_eV": -6.74, "lower_mark_eV": -10.3, "upper_mark_eV": -2.4}, "Ga 4p": {"electrons_per_atom": 2.3, "centre_eV": -3.98, "lower_mark_eV": -8.8, "upper_mark_eV": -0.8}}, "states_at_the_fermi_level_per_eV_per_atom": 0.17, "mean_states_per_eV_per_atom_in_ranges_from_the_fermi_level": {"−1.5 to 0 eV": 0.35, "−0.3 to 0 eV": 0.2, "0 to 0.3 eV": 0.18, "0 to 1.5 eV": 0.26}, "shares_at_the_fermi_level_percent": {"Ga 4p": 63, "Ir 5d": 18, "Ga 4s": 11, "the rest": 9}, "states_at_the_fermi_level_per_eV_per_atom_of_its_element": {"Ir 5d": 0.19, "Ga 4s": 0.028, "Ga 4p": 0.16}}, "ground_state": {"method": "r²SCAN", "program": "our DFT code", "energy_above_hull_meV_per_atom": 36, "magnetic_order": "none"}, "notes_on_the_results": {"notes": ["Within 1.5 eV of the Fermi level the density of states, per eV and atom and averaged over about 0.1 eV, is highest (0.46) at −1.05 eV. Within 1.5 eV of the Fermi level it is lowest (0.17) at +0.10 eV."]}, "run_times": {"this_property": ["Our DFT code, r²SCAN single point with density of states (12 atoms, 270 k-points, 1,360-point k-mesh for the density of states): 25 s on 16 vCPUs (AMD EPYC)."]}}